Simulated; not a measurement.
{"property": "nucleation of a metal on a surface: a small cluster, flat against heaped", "metal": "Ag", "atoms": 3, "substrate": "bare WC(0001), ending in W", "series": ["Ag clusters on bare WC(0001), ending in W, by the number of atoms", "Clusters of 3 atoms on bare WC(0001), ending in W, by the metal", "Clusters of 3 Ag atoms, by the substrate"], "slab": "The slab was cut from the bulk crystal, with 7 atomic layers, and W outermost on both sides. The lowest 3 are held at the bulk's places. Its cell has 84 atoms.", "method": "Plane-wave PAW DFT, with a dipole correction, a 3×3 k-mesh and 0.15 eV of Gaussian smearing, from which the energies are extrapolated to none. r²SCAN+rVV10 (cutoff 450 eV) chose the structures. RPBE (420 eV) and PBEsol (420 eV) relaxed those again wherever they give a value, with no wider search. All are on r²SCAN+rVV10's lattice. In the DFT code each final energy had a search for lower electronic states with collinear spins, which doesn't try every magnetic order. There is no spin–orbit, zero-point or thermal term, and no vibrations were calculated. The free atom is in each method's lowest state, which needn't be the real atom's.", "search": "The learned potentials PET-MAD-S v1.6.0 and PET-OMat-S v1.0.0 (with D3) and a third one relaxed 370 random, grown and altered starts, and any that split or came within 4.3 Å of its periodic image was dropped. r²SCAN+rVV10 at 450 eV on a 2×2 k-mesh shifted off Γ began to relax 16 of their low structures, and went on with 6, of which 4 had the full settings. A potential also chose some of the relaxations' steps, but every structure here ends on DFT's own forces (at most 0.06 eV/Å, or 0.08 in the other relaxed methods).", "definitions": "A cluster is heaped if an atom sits on top of others, or stands over 1.2 Å above one and clearly further from the slab, so an upright one counts. Any other is called flat, and can be tilted, puckered or even three-dimensional. Either may be a saddle. One under which a bond of the slab has parted counts apart, as reacted. Reactions, alloying and defects weren't searched for. But for their difference, the energies are of the lower of flat and heaped, and a positive binding is a gain.", "known_errors": "This method missed our own marks against measurements. In r²SCAN+rVV10, dimers' binding on metals had a median error of 47% (0.09 eV; always guessing the measured median gives 34%), too strong in 6 of 14, with the right sign in 10 of 11 changes over 0.1 eV. Lone atoms' binding, nearly all on metals, had a median error of 26% (0.53 eV; always guessing the measured median gives 15%), too strong in 21 of 26, with the right sign in 48 of 62 changes over 0.1 eV. Whether the flat cluster of six is the lower gave the observed wetting in 50 of 59 pairs, and wrongly said 'wets' in 9 and 'does not wet' in 0, while guessing that metals alone are wetted gets 50. No nitride, silica or passivated face was among these. A search of twice the effort from another seed, on 25 random pairs of this sort, ended over 0.1 eV lower for 8 of 129 structures and as much higher for 1 (by at most 1.2 eV, or 11% of that one's binding against free atoms). It found 6 forms that the first hadn't, and missed 3. With a denser mesh (and a metal one layer thicker) or a wider sheet, the binding per atom of 12 clusters of four against free atoms moved by at most 0.09 eV (2%). Heaped less flat moved by at most 0.11 eV (10% of its mean size), but for one case whose new search missed the lowest heap, by 2.0 eV.", "energies_eV": {"heaped less flat, for the whole cluster (positive if flat is lower)": {"r²SCAN+rVV10": 1.04, "RPBE": 0.58, "PBEsol": 1.05}, "binding per atom, against lone adatoms": {"r²SCAN+rVV10": -0.01, "RPBE": -0.03, "PBEsol": 0.06}, "binding of the last atom, against a lone adatom": {"r²SCAN+rVV10": 0.09, "RPBE": 0.04, "PBEsol": 0.21}, "energy per atom over the bulk metal": {"r²SCAN+rVV10": 0.07, "RPBE": -0.13, "PBEsol": 0.0}, "binding per atom, against free atoms": {"r²SCAN+rVV10": 3.1, "RPBE": 2.14, "PBEsol": 3.08}}, "agreement_on_the_sign": {"heaped less flat, for the whole cluster (positive if flat is lower)": "all 3 methods agree", "binding per atom, against lone adatoms": "too close to tell, as a value is within 0.04 eV of zero"}, "structures_in_r²SCAN+rVV10": {"surface_cell_ang": [[10.07, 0.0], [-5.04, 8.72]], "flat": {"shape": "planar", "raised_atoms": 0, "distances_between_neighbours_ang": [2.84, 2.84, 2.84], "each_atom's_nearest_in_the_slab_ang": ["W 2.74, W 2.85, W 2.85", "W 2.74, W 2.85, W 2.85", "W 2.74, W 2.85, W 2.85"], "heights_over_the_clean_slab's_highest_atom_but_H_ang": [2.26, 2.26, 2.26], "largest_move_of_a_slab_atom_but_H_ang": 0.07, "bader_charge_e": -0.69, "atoms'_Hirshfeld_moments_muB": [0.0, 0.0, 0.0], "moment_of_the_cell_muB": 0.0, "work_function_eV": 4.07, "binding_within_the_cluster_lifted_off_and_frozen_eV": 2.65, "binding_of_that_frozen_cluster_to_the_slab_eV": 6.65, "distance_to_its_periodic_image_ang": 7.7, "atoms_from_its_middle_ang": ["Ag -0.82 1.42 0.00", "Ag 1.64 0.00 0.00", "Ag -0.82 -1.42 0.00"], "nearest_slab_atoms_ang": ["W 0.00 0.00 -2.19", "W 2.55 -1.48 -2.26", "W 2.55 1.48 -2.26", "W -2.55 1.47 -2.26", "W 0.01 2.95 -2.26", "W 0.01 -2.94 -2.26", "W -2.55 -1.47 -2.26"]}, "heaped": {"shape": "planar", "raised_atoms": 1, "distances_between_neighbours_ang": [2.67, 2.67, 2.85], "each_atom's_nearest_in_the_slab_ang": ["W 4.37", "W 2.74, W 2.82, W 2.86", "W 2.74, W 2.82, W 2.86"], "heights_over_the_clean_slab's_highest_atom_but_H_ang": [4.4, 2.24, 2.24], "largest_move_of_a_slab_atom_but_H_ang": 0.05, "bader_charge_e": -0.49, "atoms'_Hirshfeld_moments_muB": [0.0, 0.0, 0.0], "moment_of_the_cell_muB": 0.0, "work_function_eV": 4.3, "binding_within_the_cluster_lifted_off_and_frozen_eV": 2.86, "binding_of_that_frozen_cluster_to_the_slab_eV": 5.4, "distance_to_its_periodic_image_ang": 7.7, "atoms_from_its_middle_ang": ["Ag -0.22 0.37 1.44", "Ag 1.34 0.52 -0.72", "Ag -1.13 -0.90 -0.72"], "nearest_slab_atoms_ang": ["W -0.29 0.51 -2.92", "W 2.27 1.95 -2.97", "W -2.83 -0.99 -2.96", "W 2.27 -1.00 -2.95", "W -0.27 -2.46 -2.95"]}}, "lone_adatom": {"binding_against_the_free_atom_eV": {"r²SCAN+rVV10": 3.11, "RPBE": 2.18, "PBEsol": 3.02}, "in_r²SCAN+rVV10": {"each_atom's_nearest_in_the_slab_ang": ["W 2.77, W 2.77, W 2.77"], "heights_over_the_clean_slab's_highest_atom_but_H_ang": [2.17], "largest_move_of_a_slab_atom_but_H_ang": 0.05, "bader_charge_e": -0.19, "atoms'_Hirshfeld_moments_muB": [0.0], "moment_of_the_cell_muB": 0.0, "work_function_eV": 4.34}}, "free_atom's_unpaired_electrons": {"r²SCAN+rVV10": 1.0, "RPBE": 1.0, "PBEsol": 1.0}, "bulk_metal_cohesive_energy_eV": {"r²SCAN+rVV10": 3.17, "RPBE": 2.02, "PBEsol": 3.09}, "clean_slab_in_r²SCAN+rVV10": {"work_function_eV": 5.18}, "other_runs": "Those of the lone adatom, the clean slab and the other references are in this pair's record of two atoms, and each smaller cluster's in its own.", "run_times": ["relaxations with a learned potential, and not DFT, 4 runs (87 atoms): 1 to 7 s each on one shared H100.", "search for a cluster's structures on the learned potential PET-MAD-S v1.6.0 (87 atoms): 459 s on 8 vCPUs (AMD EPYC).", "search for a cluster's structures on the learned potential PET-OMat-S v1.0.0 (87 atoms): 227 s on 8 vCPUs (Intel Xeon).", "r²SCAN+rVV10 points of a first look at a cluster, in the DFT code, 7 runs (87 atoms): 60 to 320 s each on 8 vCPUs (AMD EPYC, Intel Xeon).", "r²SCAN+rVV10 points of a first look at a cluster (first steps chosen on PET-MAD-S v1.6.0, corrected to them), in the DFT code, 3 runs (87 atoms): 87 to 354 s each on 8 vCPUs (AMD EPYC 9755).", "r²SCAN+rVV10 points of a first look at a cluster (first steps chosen on PET-OMat-S v1.0.0, corrected to them), in the DFT code, 6 runs (87 atoms): 60 to 212 s each on 8 vCPUs (AMD EPYC, AMD EPYC 9755, Intel Xeon).", "r²SCAN+rVV10 points that relax a cluster, with the search for lower states (first steps chosen on PET-MAD-S v1.6.0, corrected to them), in the DFT code (87 atoms): 815 s on 16 vCPUs (AMD EPYC 9755).", "r²SCAN+rVV10 points that relax a cluster, with the search for lower states, in the DFT code, 2 runs (87 atoms): 440 to 977 s each on 16 vCPUs (AMD EPYC, AMD EPYC 9755).", "r²SCAN+rVV10 points that relax a cluster, with the search for lower states (first steps chosen on PET-OMat-S v1.0.0, corrected to them), in the DFT code (87 atoms): 691 s on 16 vCPUs (Intel Xeon 6975P-C).", "RPBE points that relax a cluster, with the search for lower states (first steps chosen on PET-MAD-S v1.6.0, corrected to them), in the DFT code (87 atoms): 274 s on 16 vCPUs (Intel Xeon 6975P-C).", "PBEsol points that relax a cluster, with the search for lower states (first steps chosen on PET-MAD-S v1.6.0, corrected to them), in the DFT code (87 atoms): 164 s on 16 vCPUs (AMD EPYC).", "r²SCAN+rVV10 single points of a cluster lifted off its slab, with the search for lower states, in the DFT code, 2 runs (3 atoms): 41 to 75 s each on 8 vCPUs (AMD EPYC, AMD EPYC 9755).", "RPBE points that relax a cluster, with the search for lower states (first steps chosen on PET-OMat-S v1.0.0, corrected to them), in the DFT code (87 atoms): 387 s on 16 vCPUs (AMD EPYC).", "PBEsol points that relax a cluster, with the search for lower states (first steps chosen on PET-OMat-S v1.0.0, corrected to them), in the DFT code (87 atoms): 293 s on 16 vCPUs (Intel Xeon)."]}